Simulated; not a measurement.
{"formula": "Hf4RhZn", "space_group": "P4/mmm", "property": "Bader charges", "method": {"name": "r²SCAN, with Bader's analysis of the density", "program": "our DFT code", "known_error": "In our tests on over 100 crystals, our DFT code's and VASP's mean charges of an element differed by 0.01 e in the median, and by about 0.3 e at most, in perchlorates, where our DFT code's match a calculation with all the electrons."}, "notes": ["Sites are numbered by element in the order of the structure's list, and are given only where an element's atoms differ by 0.05 e or more.", "A Bader charge is not an oxidation state: in a salt it's usually smaller, and in an alloy it also counts how the atoms share the space.", "Our own script averages the atoms' charges, and gives any maximum of the density on a bond between two like atoms of a non-metal or metalloid to those atoms.", "Electrons between the atoms, as in an electride, count as an atom's unless the density has a maximum there.", "The values leave out spin–orbit coupling."], "structure": {"cell": {"a": 3.247, "c": 10.847}, "sites": [["Hf", "2g", 0, 0, 0.3379], ["Hf", "2h", 0.5, 0.5, 0.1516], ["Rh", "1a", 0, 0, 0], ["Zn", "1d", 0.5, 0.5, 0.5]], "relaxed_in": "r²SCAN", "starting_structure": "a guess, made by putting other elements into another crystal's structure, and relaxing or resizing it with learned potentials"}, "values": {"mean_charges_e": {"Hf": 0.69, "Rh": -1.68, "Zn": -1.09}, "charges_of_unlike_sites_e": {"Hf1": 0.38, "Hf2": 1.01}, "mean_basin_volumes_Å3": {"Hf": 18.0, "Rh": 22.2, "Zn": 20.0}}, "ground_state": {"method": "r²SCAN", "program": "our DFT code", "energy_above_hull_meV_per_atom": 0, "magnetic_order": "none"}, "run_times": {"this_property": ["Our DFT code, r²SCAN single point with Bader charges (6 atoms, 726 k-points): 25 s on 4 vCPUs (AMD EPYC)."]}}